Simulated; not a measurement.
{"series": "Diffusion of Cu as an interstitial, at charge +1, along grain boundaries of HfO2 (monoclinic)", "what_changes": "the boundary", "about": "These values are gathered from the members' own records, and the series may have further members that aren't given here. A pair of members is compared in the methods that have both. The methods disagree on it if two put it in opposite orders, each by more than any stated margin, and it's otherwise too close to tell if one is within that margin. Signs are counted likewise. A percentage is null where the mean size is within the margin. Agreement between methods doesn't show that they're right.", "quantities": [{"quantity": "migration barrier in the easiest direction, in eV", "methods_and_checks": ["r²SCAN forms and saddles in the DFT code, from a learned potential's search, with the other methods as single points on those structures, scaled to their own lattices. They're at 0 K, with one defect in a small periodic cell. Each migration barrier counts from the lowest state in its own cell, so a boundary that binds the mover can have a higher one than the crystal and still carry more. A migration barrier leaves out the cost of forming the defect. A charged cell has no correction for its images. No antisites were sought. DD-PBE0 is a dielectric-dependent hybrid, whose share of exact exchange, 0.22, is one over r²SCAN's electronic permittivity of the host. This sort missed its lab check, of migration barriers in oxides. The mean error of r²SCAN was 2.69 eV for 6 measured activation energies, none in HfO₂ (75% of their size, with all of ours too low). Differences between movers in one oxide were off by 2.33 eV, or 166% of their measured size. A measured one can include the cost of forming the defect, which a migration barrier doesn't."], "members": [{"member": "(100) twin boundary", "r²SCAN": 1.84, "HSE06": 1.89, "DD-PBE0": 1.87, "PBEsol": 1.83}, {"member": "(110) twin boundary", "r²SCAN": 1.79, "HSE06": 1.9, "DD-PBE0": 1.87, "PBEsol": 1.7}, {"member": "(101) twin boundary", "r²SCAN": 1.68, "HSE06": 1.74, "DD-PBE0": 1.72, "PBEsol": 1.62}, {"member": "(011) twin boundary", "note": "For Cu as an interstitial, at the boundary: the two grains differ in potential, which draws its charge to one side, and which a real boundary's space charge would partly screen.", "r²SCAN": 2.1, "HSE06": 2.13, "DD-PBE0": 2.11, "PBEsol": 2.07}, {"member": "(-111) twin boundary", "r²SCAN": 2.16, "HSE06": 2.23, "DD-PBE0": 2.2, "PBEsol": 2.12}], "agreement": {"margin": 0.05, "all methods": {"on_each_member's_sign": {"agree": 5, "disagree": 0}, "on_each_pair's_order": {"agree": 8, "disagree": 0, "too_close_to_tell": 2}}, "HSE06 against r²SCAN": {"on_each_member's_sign": {"agree": 5, "disagree": 0}, "on_each_pair's_order": {"agree": 9, "disagree": 0, "too_close_to_tell": 1}, "mean_difference": 0.064, "mean_absolute_difference_as_percent_of_the_mean_size": 3.3, "mean_absolute_difference_in_changes_between_members_as_percent_of_their_mean_size": 14.2}, "DD-PBE0 against r²SCAN": {"on_each_member's_sign": {"agree": 5, "disagree": 0}, "on_each_pair's_order": {"agree": 9, "disagree": 0, "too_close_to_tell": 1}, "mean_difference": 0.04, "mean_absolute_difference_as_percent_of_the_mean_size": 2.1, "mean_absolute_difference_in_changes_between_members_as_percent_of_their_mean_size": 11.8}, "PBEsol against r²SCAN": {"on_each_member's_sign": {"agree": 5, "disagree": 0}, "on_each_pair's_order": {"agree": 8, "disagree": 0, "too_close_to_tell": 2}, "mean_difference": -0.046, "mean_absolute_difference_as_percent_of_the_mean_size": 2.4, "mean_absolute_difference_in_changes_between_members_as_percent_of_their_mean_size": 15.0}}}, {"quantity": "migration barrier in the easiest direction less the perfect crystal's, in eV", "methods_and_checks": ["r²SCAN forms and saddles in the DFT code, from a learned potential's search, with the other methods as single points on those structures, scaled to their own lattices. They're at 0 K, with one defect in a small periodic cell. Each migration barrier counts from the lowest state in its own cell, so a boundary that binds the mover can have a higher one than the crystal and still carry more. A migration barrier leaves out the cost of forming the defect. A charged cell has no correction for its images. No antisites were sought. DD-PBE0 is a dielectric-dependent hybrid, whose share of exact exchange, 0.22, is one over r²SCAN's electronic permittivity of the host. This sort missed its lab check, of migration barriers in oxides. The mean error of r²SCAN was 2.69 eV for 6 measured activation energies, none in HfO₂ (75% of their size, with all of ours too low). Differences between movers in one oxide were off by 2.33 eV, or 166% of their measured size. A measured one can include the cost of forming the defect, which a migration barrier doesn't."], "members": [{"member": "(100) twin boundary", "r²SCAN": -0.01, "HSE06": 0.0, "DD-PBE0": 0.0, "PBEsol": 0.02}, {"member": "(110) twin boundary", "r²SCAN": -0.07, "HSE06": 0.0, "DD-PBE0": -0.01, "PBEsol": -0.12}, {"member": "(101) twin boundary", "r²SCAN": -0.18, "HSE06": -0.15, "DD-PBE0": -0.15, "PBEsol": -0.2}, {"member": "(011) twin boundary", "note": "For Cu as an interstitial, at the boundary: the two grains differ in potential, which draws its charge to one side, and which a real boundary's space charge would partly screen.", "r²SCAN": 0.24, "HSE06": 0.24, "DD-PBE0": 0.23, "PBEsol": 0.25}, {"member": "(-111) twin boundary", "r²SCAN": 0.3, "HSE06": 0.33, "DD-PBE0": 0.33, "PBEsol": 0.31}], "agreement": {"margin": 0.05, "all methods": {"on_each_member's_sign": {"agree": 3, "disagree": 0, "too_close_to_tell": 2}, "on_each_pair's_order": {"agree": 9, "disagree": 0, "too_close_to_tell": 1}}, "HSE06 against r²SCAN": {"on_each_member's_sign": {"agree": 3, "disagree": 0, "too_close_to_tell": 2}, "on_each_pair's_order": {"agree": 9, "disagree": 0, "too_close_to_tell": 1}, "mean_difference": 0.028, "mean_absolute_difference_as_percent_of_the_mean_size": 17.5, "mean_absolute_difference_in_changes_between_members_as_percent_of_their_mean_size": 12.6}, "DD-PBE0 against r²SCAN": {"on_each_member's_sign": {"agree": 3, "disagree": 0, "too_close_to_tell": 2}, "on_each_pair's_order": {"agree": 9, "disagree": 0, "too_close_to_tell": 1}, "mean_difference": 0.024, "mean_absolute_difference_as_percent_of_the_mean_size": 17.5, "mean_absolute_difference_in_changes_between_members_as_percent_of_their_mean_size": 12.6}, "PBEsol against r²SCAN": {"on_each_member's_sign": {"agree": 4, "disagree": 0, "too_close_to_tell": 1}, "on_each_pair's_order": {"agree": 10, "disagree": 0}, "mean_difference": -0.004, "mean_absolute_difference_as_percent_of_the_mean_size": 15.0, "mean_absolute_difference_in_changes_between_members_as_percent_of_their_mean_size": 15.0}}}]}